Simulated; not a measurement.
{"material": "Ruddlesden–Popper Ba₄Sn₃O₁₀, stress-free", "wanted": "its energy against competing phases", "series": ["Ruddlesden–Popper A₄Sn₃O₁₀, stress-free: A changes", "Ruddlesden–Popper Ba₄M₃O₁₀, stress-free: M changes", "Ruddlesden–Popper Baₙ₊₁SnₙO₃ₙ₊₁, stress-free: n changes"], "method": "Plane-wave PAW DFT in VASP 6.6.1 (a patched build, r10), at 0 K and without spin, in a neutral periodic cell, Ba₈Sn₆O₂₀. It has a cutoff of 600 eV, mostly the GW potentials, a correction for Pulay stress, and 16 k-points, moved a quarter of a step off Γ. The learned potential PET-MAD searched for distortions from 34 shaken starts, and PBEsol relaxed its lowest minimum. Each functional relaxed the atoms and the lattice itself, and went on downhill wherever a vibration at Γ was unstable, alone or with a strain, whose stiffness was taken from the learned potential. So only distortions with this cell's period were tried. Each other phase has its own search and relaxations, in a cell and on a k-mesh of its own. HSE06's energies are for the r²SCAN+rVV10 structures, as PBEsol's on a fine k-mesh plus the hybrid's change from it on a coarse one.", "definitions": "A formula unit is that of the undoped host, Ba₄Sn₃O₁₀, with its share of any added or missing atoms. Energies have no zero-point or thermal part, and no surfaces. A cell's framework is the bonds of the cations on Sn's sites, up to 1.3 times each one's mean length. The cell counts as its phase while it keeps most of the ideal framework's bonds, gains few others, and keeps roughly its shape, so it may be tilted, distorted, or rebuilt around a dopant. Coordinations are Hoppe's effective ones. Other compounds of these elements, which weren't tried, may lie lower.", "known_errors": ["These energies have no check against measurements for such oxides.", "In four cases, finer k-meshes moved these energies by up to 1.5 meV per formula unit (6% of that difference), and HSE06's by up to 4 meV (1% of that one).", "The learned potential slightly favours polar forms. Of the first 135 cells that were searched again from another seed, two ended lower, by 1 and 4 meV per formula unit. "], "a_formula_unit_could_split_into": {"perovskite BaSnO₃": 3.0, "rock-salt BaO": 1.0}, "its energy over the compounds into which it could split, in meV per formula unit": {"r²SCAN+rVV10": -456.4, "PBEsol": -511.2, "LDA": -493.8, "HSE06": -467.8, "methods_agree_on_the_sign": "yes"}, "each_phase_in_r²SCAN+rVV10": {"Ruddlesden–Popper": {"space_group": "I4/mmm", "a_b_c_A": [4.131, 4.131, 29.745], "volume_per_formula_unit_A3": 253.81, "mean_bond_A_and_coordination": {"Ba": [2.876, 10.4], "Sn": [2.065, 6.0]}, "framework's_bonds": {"ideal": 36, "lost": 0, "new": 0}, "largest_shift_from_an_ideal_site_A": 0.04, "HSE06_gap_eV": 3.23}, "perovskite BaSnO₃": {"space_group": "Pm-3m", "a_b_c_A": [4.121, 4.121, 4.121], "volume_per_formula_unit_A3": 69.98, "mean_bond_A_and_coordination": {"Ba": [2.914, 12.0], "Sn": [2.06, 6.0]}, "framework's_bonds": {"ideal": 24, "lost": 0, "new": 0}, "largest_shift_from_an_ideal_site_A": 0.0, "HSE06_gap_eV": 2.63}, "rock-salt BaO": {"space_group": "Fm-3m", "a_b_c_A": [5.521, 5.521, 5.521], "volume_per_formula_unit_A3": 42.08, "mean_bond_A_and_coordination": {"Ba": [2.761, 6.0]}, "framework's_bonds": {"ideal": 48, "lost": 0, "new": 0}, "largest_shift_from_an_ideal_site_A": 0.0, "HSE06_gap_eV": 3.31}}, "run_times": ["a search with the learned potential PET-MAD, 3 runs (16 to 34 atoms): 40 to 89 s each on 16 vCPUs (AMD EPYC, Intel Xeon).", "PBEsol relaxation in VASP, 2 runs (34 atoms): 456 to 695 s each on 32 vCPUs (AMD EPYC).", "PBEsol forces on displaced atoms in VASP, 2 runs (34 atoms): 1,964 to 2,615 s each on 32 vCPUs (AMD EPYC).", "r²SCAN+rVV10 relaxation in VASP (34 atoms): 2,459 s on 32 vCPUs (AMD EPYC).", "PBEsol permittivity and Born charges by perturbation theory in VASP, 2 runs (34 atoms): 3,148 to 3,704 s each on 32 vCPUs (AMD EPYC).", "r²SCAN+rVV10 forces on displaced atoms in VASP, 4 runs (34 atoms): 1,051 to 1,794 s each on 32 vCPUs (AMD EPYC, Intel Xeon).", "r²SCAN+rVV10 relaxation under constant forces in VASP (34 atoms): 1,601 s on 32 vCPUs (AMD EPYC).", "r²SCAN+rVV10 levels on a fine mesh in VASP (34 atoms): 535 s on 32 vCPUs (AMD EPYC).", "PBEsol relaxation under constant forces in VASP (34 atoms): 387 s on 32 vCPUs (AMD EPYC).", "PBEsol levels on a fine mesh in VASP, 2 runs (34 atoms): 347 to 391 s each on 32 vCPUs (AMD EPYC).", "LDA relaxation in VASP (34 atoms): 833 s on 32 vCPUs (AMD EPYC).", "LDA forces on displaced atoms in VASP, 2 runs (34 atoms): 462 to 848 s each on 32 vCPUs (AMD EPYC, Intel Xeon).", "LDA permittivity and Born charges by perturbation theory in VASP (34 atoms): 2,296 s on 32 vCPUs (AMD EPYC).", "LDA relaxation under constant forces in VASP (34 atoms): 516 s on 32 vCPUs (AMD EPYC).", "LDA levels on a fine mesh in VASP (34 atoms): 351 s on 32 vCPUs (AMD EPYC).", "HSE06 single point in VASP, 3 runs (16 to 34 atoms): 446 to 2,166 s each on 32 vCPUs (AMD EPYC).", "dielectric-dependent hybrid single point in VASP (34 atoms): 1,251 s on 32 vCPUs (AMD EPYC).", "PBEsol relaxation in VASP, 5 runs (16 to 20 atoms): 140 to 409 s each on 16 vCPUs (AMD EPYC).", "PBEsol forces on displaced atoms in VASP, 3 runs (16 to 20 atoms): 486 to 769 s each on 16 vCPUs (AMD EPYC).", "r²SCAN+rVV10 relaxation in VASP, 2 runs (16 to 20 atoms): 1,218 to 1,662 s each on 16 vCPUs (AMD EPYC).", "PBEsol permittivity and Born charges by perturbation theory in VASP, 2 runs (16 to 20 atoms): 1,070 to 1,086 s each on 16 vCPUs (AMD EPYC).", "r²SCAN+rVV10 forces on displaced atoms in VASP, 4 runs (16 to 20 atoms): 663 to 1,448 s each on 16 vCPUs (AMD EPYC).", "LDA relaxation in VASP, 2 runs (16 to 20 atoms): 287 to 349 s each on 16 vCPUs (AMD EPYC).", "LDA forces on displaced atoms in VASP, 2 runs (16 to 20 atoms): 438 to 439 s each on 16 vCPUs (AMD EPYC).", "PBEsol levels on a fine mesh in VASP, 2 runs (16 to 20 atoms): 127 to 188 s each on 16 vCPUs (AMD EPYC, Intel Xeon)."]}